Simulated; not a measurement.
{"series": "Single impacts of an atom at 25 eV on a monolayer of WS₂, along the normal, aimed at point 1 of an evenly scattered sequence", "what_changes": "the projectile", "about": "These values are gathered from the members' own records, and the series may have further members that aren't given here. A pair of members is compared in the methods that have both. The methods disagree on it if two put it in opposite orders, each by more than any stated margin, and it's otherwise too close to tell if one is within that margin. Signs are counted likewise. A percentage is null where the mean size is within the margin. Agreement between methods doesn't show that they're right.", "quantities": [{"quantity": "the share of its energy that the projectile takes away, in %", "methods_and_checks": ["Each value is from one trajectory of a neutral atom into a slab at rest, by Born–Oppenheimer dynamics in VASP in the functional that is named. It hasn't been checked against measurements. The periodic cells are small, which can change what leaves and the damage. Such cells were tested against much larger ones with Ar, on a learned potential. Where either cell lost an atom off its top, both lost as many in about 70%. The counts of broken bonds differed by 28% of their mean. Bonds are judged by distance."], "members": [{"member": "H", "note": "In r²SCAN: The H is reflected, and keeps 14.15 eV (56.6% of its energy). Nothing else leaves within 600 fs. No bond is left broken or new. Its own record lists a doubt.", "r²SCAN": 56.6}, {"member": "F", "note": "In r²SCAN: The F is reflected, and keeps 2.89 eV (11.5% of its energy). Knocked off the top: S. Once relaxed, atoms of the slab that have moved by over 1 Å: 1 S (it began 3.1 Å beneath the host's top), of which 1 took a like atom's place. The furthest move is 3.23 Å. Bonds between its remaining atoms that are broken: none. New ones: none.", "r²SCAN": 11.5}, {"member": "Cl", "note": "In r²SCAN: The Cl hasn't left by the end, when it's 0.4 Å above the host's top, with 0.8 eV of kinetic energy. Knocked out through the back: S. An atom was still fast at the end, so the slab wasn't relaxed. Its own record lists a doubt.", "r²SCAN": 0.0}, {"member": "Ar", "note": "In r²SCAN: The Ar is reflected, and keeps 5.00 eV (20.0% of its energy). Nothing else leaves within 639 fs. No bond is left broken or new.", "r²SCAN": 20.0}]}, {"quantity": "the projectile's greatest depth beneath the host's highest atom, in Å", "methods_and_checks": ["Each value is from one trajectory of a neutral atom into a slab at rest, by Born–Oppenheimer dynamics in VASP in the functional that is named. It hasn't been checked against measurements."], "members": [{"member": "H", "note": "Its own record lists a doubt.", "r²SCAN": 0.45}, {"member": "F", "r²SCAN": -0.72}, {"member": "Cl", "note": "Its own record lists a doubt.", "r²SCAN": 0.47}, {"member": "Ar", "r²SCAN": -0.79}]}, {"quantity": "the greatest kinetic energy of any of the slab's atoms, in eV", "methods_and_checks": ["Each value is from one trajectory of a neutral atom into a slab at rest, by Born–Oppenheimer dynamics in VASP in the functional that is named. It hasn't been checked against measurements."], "members": [{"member": "H", "note": "Its own record lists a doubt.", "r²SCAN": 4.22}, {"member": "F", "r²SCAN": 15.59}, {"member": "Cl", "note": "Its own record lists a doubt.", "r²SCAN": 15.63}, {"member": "Ar", "r²SCAN": 8.82}]}, {"quantity": "the potential energy at the step with the greatest force on the projectile, in eV", "methods_and_checks": ["Single points in VASP on structures from one r²SCAN trajectory for each member, counted from the slab at rest and the projectile far away. All the methods share those structures, and what an impact leaves is partly chance, so their agreement doesn't make a jump between members a trend. No such energy has been checked against a measurement."], "members": [{"member": "H", "note": "Its own record lists a doubt.", "r²SCAN": 23.14, "r²SCAN+rVV10": 23.13, "PBEsol": 23.17, "RPBE": 23.49}, {"member": "F", "r²SCAN": 12.16, "r²SCAN+rVV10": 12.07, "PBEsol": 11.66, "RPBE": 12.94}, {"member": "Cl", "note": "Its own record lists a doubt.", "r²SCAN": 11.1, "r²SCAN+rVV10": 10.93, "PBEsol": 10.4, "RPBE": 11.69}, {"member": "Ar", "r²SCAN": 11.97, "r²SCAN+rVV10": 11.8, "PBEsol": 11.25, "RPBE": 12.39}], "agreement": {"margin": 0.2, "all methods": {"on_each_member's_sign": {"agree": 4, "disagree": 0}, "on_each_pair's_order": {"agree": 5, "disagree": 0, "too_close_to_tell": 1}}, "r²SCAN+rVV10 against r²SCAN": {"on_each_member's_sign": {"agree": 4, "disagree": 0}, "on_each_pair's_order": {"agree": 5, "disagree": 0, "too_close_to_tell": 1}, "mean_difference": -0.11, "mean_absolute_difference_as_percent_of_the_mean_size": 0.8, "mean_absolute_difference_in_changes_between_members_as_percent_of_their_mean_size": 1.5}, "PBEsol against r²SCAN": {"on_each_member's_sign": {"agree": 4, "disagree": 0}, "on_each_pair's_order": {"agree": 5, "disagree": 0, "too_close_to_tell": 1}, "mean_difference": -0.472, "mean_absolute_difference_as_percent_of_the_mean_size": 3.3, "mean_absolute_difference_in_changes_between_members_as_percent_of_their_mean_size": 6.7}, "RPBE against r²SCAN": {"on_each_member's_sign": {"agree": 4, "disagree": 0}, "on_each_pair's_order": {"agree": 5, "disagree": 0, "too_close_to_tell": 1}, "mean_difference": 0.535, "mean_absolute_difference_as_percent_of_the_mean_size": 3.7, "mean_absolute_difference_in_changes_between_members_as_percent_of_their_mean_size": 4.0}}}]}